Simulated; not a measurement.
{"formula": "Ca3In2Si4", "space_group": "C2/m", "property": "orbital make-up of the electronic states", "method": {"name": "r²SCAN, with Löwdin's projections of the states", "program": "our DFT code", "known_error": "In our tests on 61 crystals, our DFT code and VASP agreed within 0.05 eV on a centre and 1 point on a share nine times in ten, but another choice of orbitals often changes a share by 10 to 60% of itself, and typically moves a centre by 0.1 eV, or by 0.3 for an early metal's d and 0.7 for a metal's p."}, "notes": ["Our DFT code projects the states on free atoms' orbitals, made orthogonal by Löwdin's method, and our own script averages over energy, so counts and shares are approximate.", "A shell's centre is the mean energy of the middle 80% of its filled states, over all its element's atoms, and its marks are the means around their 10% and 90% points. Its count includes its share of the bonds, so a formally empty shell has one too.", "Energies are from the Fermi level, and states are counted down to −17 eV. A shell may have gaps between its marks, so its centre is a mean and needn't be a level. Weight in a distant band can pull a mark far out, and the centre too.", "Densities of states are of both spins, and are converged to about 5%, except beside narrow peaks and in dips. Those at the Fermi level are averaged over about 0.1 eV, so beside a steep edge they take in its tail.", "The rest of the states lies in shells that aren't named, such as most elements' outer s, or in no orbital, as between the atoms. Most metals' empty p shells aren't projected on, so their neighbours' counts and shares take in part of that weight.", "The empty d shell of Ca is projected on for the shares, and not for the counts.", "The d shell of Ca is wide enough to take in part of the neighbours' states, so its weight at the Fermi level can be too high.", "These states are calculated without spin–orbit coupling, which would split In 5p."], "values": {"filled_shells": {"In 5s": {"electrons_per_atom": 1.1, "centre_eV": -6.52, "lower_mark_eV": -10.0, "upper_mark_eV": -2.5}, "In 5p": {"electrons_per_atom": 2.2, "centre_eV": -4.14, "lower_mark_eV": -8.8, "upper_mark_eV": -1.2}, "Si 3p": {"electrons_per_atom": 3.4, "centre_eV": -2.81, "lower_mark_eV": -6.4, "upper_mark_eV": -0.8}}, "states_at_the_fermi_level_per_eV_per_atom": 0.18, "mean_states_per_eV_per_atom_in_ranges_from_the_fermi_level": {"−1.5 to 0 eV": 0.39, "−0.3 to 0 eV": 0.19, "0 to 0.3 eV": 0.18, "0 to 1.5 eV": 0.39}, "shares_at_the_fermi_level_percent": {"Si 3p": 43, "Ca 3d": 26, "In 5p": 8, "In 5s": 6, "the rest": 17}, "states_at_the_fermi_level_per_eV_per_atom_of_its_element": {"Ca 3d": 0.14, "In 5s": 0.05, "In 5p": 0.062, "Si 3p": 0.17}}, "structure": {"cell": {"a": 12.339, "b": 4.109, "c": 8.918, "beta": 111.67}, "sites": [["Ca", "2a", 0, 0, 0], ["Ca", "4i", 0.395, 0, 0.3104], ["In", "4i", 0.3021, 0, 0.6652], ["Si", "4i", 0.0875, 0, 0.394], ["Si", "4i", 0.2876, 0, 0.9596]], "relaxed_in": "r²SCAN", "starting_structure": "a guess, made by putting other elements into a structure that a learned potential had relaxed, and scaling its cell"}, "ground_state": {"method": "r²SCAN", "program": "our DFT code", "energy_above_hull_meV_per_atom": 143, "magnetic_order": "none"}, "notes_on_the_results": {"notes": ["Within 1.5 eV of the Fermi level the density of states, per eV and atom and averaged over about 0.1 eV, is highest (0.67) at the upper end of that range. Within 1.5 eV of the Fermi level it is lowest (0.16) at +0.05 eV."]}, "run_times": {"this_property": ["Our DFT code, r²SCAN single point with density of states, 2 runs (9 atoms, 405 k-points, 2,312-point k-mesh for the density of states): 38 to 45 s each on 16 vCPUs (AMD EPYC).", "Of these, the runs added for the analysis of the shells (methods run: r²SCAN) used 10 vCPU-minutes.", "Of these, the runs added for the analysis of the Fermi level (methods run: r²SCAN) used 12 vCPU-minutes.", "A calculation may also rest on runs that weren't added for it."]}}